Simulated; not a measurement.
{"material": "amorphous Si₇₁Y₁₃Al₉Ti₇ oxynitride with 5% N", "family": "silicate, aluminate and oxynitride glasses", "design": {"Al": 9, "Mg": 0, "Sr": 0, "La": 0, "Y": 13, "Sc": 0, "Ta": 0, "Ti": 7, "nitrogen": 5}, "nominal_atomic_percent": {"Si": 24.97, "Y": 4.57, "Al": 3.17, "Ti": 2.46, "O": 61.59, "N": 3.24}, "method": "One small cell of this glass, which a learned potential quenched from the melt. r²SCAN in the DFT code relaxed the atoms without spin, in a cell whose volume the potential had set, and HSE06 was run on the result. A gap lies between a cell's highest filled and lowest empty levels at Γ, so tail and defect states count. The formation energy is from the elements' crystals and O₂ and N₂ molecules, with no correction. The quench is many orders of magnitude faster than any real melt's, and the glass has no hydrogen or pores, so a deposited film may be denser or lighter. This composition may crystallise, unmix or lose nitrogen when it is really melted.", "check_against_measurements": "None of these values has been checked against measurements.", "atoms_in_the_cell": {"Al": 3, "N": 3, "O": 50, "Si": 20, "Ti": 2, "Y": 4}, "shows_crystalline_order": false, "formation_energy_ev_per_atom": -2.918, "r2scan_gap_ev": 1.991, "hse06_gap_ev": 3.205, "relaxation": {"converged": true, "steps": 8, "energy_change_ev": -0.152, "largest_force_left_ev_per_angstrom": 0.047}, "structure_from_the_learned_potential": {"cubic_cell_side_angstrom": 10.561, "positions_angstrom": {"Al": [[7.823, 4.828, 0.59], [1.327, 3.151, 8.448], [4.214, 8.508, 7.166]], "N": [[1.641, 9.054, 0.127], [10.309, 10.146, 8.882], [4.115, 2.405, 5.776]], "O": [[7.812, 0.345, 4.186], [4.32, 2.693, 0.358], [6.309, 0.798, 10.25], [4.454, 4.937, 4.418], [7.705, 4.618, 5.787], [0.485, 7.356, 8.984], [8.617, 3.917, 3.323], [7.402, 3.171, 0.186], [7.789, 5.709, 9.589], [3.708, 5.027, 1.32], [1.042, 8.768, 4.749], [0.509, 6.592, 3.236], [2.609, 8.399, 8.046], [9.143, 6.907, 6.731], [0.756, 3.765, 2.564], [5.922, 1.369, 2.28], [5.797, 2.716, 8.676], [10.495, 0.449, 4.159], [5.144, 0.277, 4.486], [8.946, 2.316, 5.402], [4.253, 10.199, 6.775], [1.298, 0.812, 0.622], [8.024, 7.716, 2.015], [10.122, 5.012, 5.192], [2.059, 4.142, 5.197], [9.381, 0.059, 6.534], [4.387, 7.297, 5.897], [9.489, 9.764, 0.927], [5.314, 6.897, 0.166], [2.732, 6.671, 10.114], [2.461, 0.387, 5.075], [8.226, 6.536, 4.163], [8.274, 1.584, 8.64], [0.193, 2.032, 7.789], [7.736, 8.445, 10.034], [0.838, 4.651, 7.533], [6.676, 9.696, 1.512], [6.576, 2.678, 4.245], [2.033, 10.016, 2.683], [6.85, 5.374, 1.985], [5.707, 7.08, 3.56], [3.003, 2.755, 8.654], [3.423, 2.97, 3.156], [5.588, 7.942, 8.155], [4.481, 4.85, 9.357], [0.864, 3.823, 10.011], [3.042, 7.146, 3.725], [4.046, 10.425, 0.97], [9.482, 5.229, 1.017], [1.402, 6.619, 5.809]], "Si": [[0.228, 10.101, 10.478], [1.965, 7.914, 9.461], [9.164, 0.761, 5.042], [7.983, 3.411, 4.704], [6.371, 1.072, 3.866], [4.049, 5.874, 0.008], [3.99, 0.76, 5.636], [1.391, 10.268, 4.128], [1.005, 5.029, 5.981], [8.039, 8.966, 0.976], [3.503, 3.501, 4.723], [4.382, 3.202, 9.349], [2.428, 10.188, 1.122], [8.734, 5.886, 5.571], [5.645, 0.283, 1.051], [1.532, 7.252, 4.266], [4.416, 6.604, 4.467], [7.153, 6.708, 2.934], [7.019, 2.093, 9.559], [9.665, 0.891, 8.05]], "Ti": [[6.562, 7.206, 9.416], [10.119, 4.967, 2.804]], "Y": [[2.143, 3.114, 1.136], [10.126, 5.477, 9.402], [0.102, 8.523, 7.127], [5.252, 3.675, 2.238]]}}, "structure_relaxed_by_dft": {"cubic_cell_side_angstrom": 10.561, "positions_angstrom": {"Al": [[7.818, 4.824, 0.585], [1.351, 3.158, 8.423], [4.21, 8.547, 7.171]], "N": [[1.647, 9.023, 0.117], [10.306, 10.138, 8.881], [4.044, 2.446, 5.834]], "O": [[7.838, 0.355, 4.212], [4.333, 2.672, 0.353], [6.319, 0.777, 10.285], [4.441, 4.966, 4.452], [7.722, 4.626, 5.781], [0.486, 7.336, 8.984], [8.664, 3.92, 3.321], [7.35, 3.175, 0.194], [7.795, 5.69, 9.579], [3.698, 5.013, 1.299], [1.045, 8.779, 4.763], [0.48, 6.626, 3.223], [2.575, 8.405, 8.025], [9.135, 6.917, 6.722], [0.777, 3.847, 2.547], [5.924, 1.334, 2.318], [5.795, 2.663, 8.655], [10.521, 0.461, 4.169], [5.18, 0.322, 4.58], [8.983, 2.337, 5.404], [4.24, 10.257, 6.854], [1.28, 0.775, 0.626], [8.008, 7.666, 1.964], [10.12, 5.039, 5.15], [2.026, 4.161, 5.138], [9.387, 0.08, 6.543], [4.369, 7.379, 5.867], [9.484, 9.719, 0.917], [5.346, 6.855, 0.164], [2.773, 6.648, 10.057], [2.487, 0.379, 5.087], [8.198, 6.549, 4.159], [8.277, 1.577, 8.691], [0.172, 2.045, 7.828], [7.7, 8.475, 10.002], [0.839, 4.649, 7.501], [6.665, 9.66, 1.535], [6.607, 2.685, 4.253], [2.048, 10.01, 2.687], [6.843, 5.345, 2.002], [5.688, 7.095, 3.542], [2.998, 2.724, 8.691], [3.437, 2.987, 3.16], [5.547, 7.924, 8.18], [4.519, 4.809, 9.361], [0.875, 3.842, 9.991], [3.019, 7.132, 3.707], [4.043, 10.412, 0.984], [9.489, 5.213, 0.991], [1.392, 6.635, 5.806]], "Si": [[0.229, 10.061, 10.476], [1.974, 7.885, 9.445], [9.192, 0.782, 5.047], [8.011, 3.426, 4.701], [6.39, 1.081, 3.907], [4.076, 5.843, 10.544], [3.998, 0.806, 5.699], [1.417, 10.275, 4.147], [0.999, 5.042, 5.948], [8.017, 8.941, 0.956], [3.504, 3.529, 4.741], [4.398, 3.164, 9.333], [2.426, 10.163, 1.122], [8.736, 5.897, 5.552], [5.643, 0.269, 1.082], [1.514, 7.259, 4.257], [4.399, 6.63, 4.466], [7.124, 6.7, 2.925], [6.996, 2.078, 9.577], [9.653, 0.895, 8.065]], "Ti": [[6.556, 7.191, 9.404], [10.125, 5.003, 2.778]], "Y": [[2.158, 3.147, 1.107], [10.103, 5.445, 9.36], [0.124, 8.516, 7.137], [5.244, 3.646, 2.204]]}}, "run_times": ["a learned potential's quench at 7 K/ps in LAMMPS, 4 melts to a run, 4 runs (401 atoms): 5,648 to 5,798 s each on 4 vCPUs (AMD EPYC).", "a learned potential's quench of 6 small cells in LAMMPS (82 atoms): 468 s on 4 vCPUs (AMD EPYC).", "r²SCAN relaxation, 6 runs (80 to 82 atoms): 29 to 107 s each on 16 vCPUs (AMD EPYC).", "r²SCAN single point, 6 runs (80 to 82 atoms): 7 to 15 s each on 16 vCPUs (AMD EPYC).", "HSE06 single point, 6 runs (80 to 82 atoms): 13 to 25 s each on 16 vCPUs (AMD EPYC)."]}